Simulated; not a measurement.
{"material": "F-43m BeS(110) on P6₃/m Si₃N₄(10-10)", "family": "junctions of semiconductors and insulators", "design": {"substrate": "Si3N4", "film": "BeS", "fit": 1}, "method": "One abrupt interface between two stoichiometric slabs in vacuum, at 0 K, with the film strained to the substrate. Indices are on the axes of each space group's standard setting. Each crystal was relaxed beforehand in r²SCAN+rVV10 in VASP. The learned potential PET-MAD ranked its faces and endings, and with D3 chose the arrangement, and but for magnetic metals and some other magnets set the film's thinning and inner displacements and each slab's far face, which DFT holds as they are. r²SCAN+rVV10 in our DFT code (PAW, 480 eV, dipole correction) relaxed up to 6 Å on each side of the interface, and the same atoms of each slab alone, for up to three pairs of endings. The values are those of the pair with the highest work of separation less the cost of its two cuts, which is the potential's less what the bare slabs gain in DFT. Band edges are those of the unstrained bulk crystals in HSE06, plus any spin–orbit shift from r²SCAN in VASP, lined up by the atoms' potentials in each slab's middle, and followed to the interface along any field there.", "check_against_measurements": {"summary": "The valence offsets were compared with published measurements on 103 pairs, whatever face was measured, and the conduction offsets on 40, many of them derived from measured gaps. They were 0.91 and 0.93 eV off (root mean square). Half of the valence offsets were within 0.38 eV, but 19 missed by over 1 eV, and the worst by 3.9 eV. Sorted afterwards, those with a face that is said to be made neutral by a partly filled plane, or with a warning of a field, did no better than predicting no change, and those with a gap of over 6 eV were about 1.2 eV off. The work and the dipole are unchecked. About a fifth of the library was added after this comparison: most of its magnets, ordered alloys and semimetals, every crystal of over 24 atoms, and those with Pr, Nd or a noble gas.", "properties": {"valence offset": {"bar": "missed, with a mean error in a change of 0.92 eV, against a bar of 0.35 and 1.76 for predicting no change", "least_change_taken_as_resolved": "0.95 eV"}, "conduction offset": {"bar": "missed, with a mean error in a change of 0.70 eV, against a bar of 0.35 and 1.42 for predicting no change", "least_change_taken_as_resolved": "0.95 eV"}}}, "known_limit": "Our DFT code often warns that a k-mesh, which is shifted off Γ, lacks the crystal's symmetry. For 107 bulk crystals with that warning, the HSE06 gaps were within 0.1 eV of VASP's. Its effect on the slabs is untested.", "warnings": ["Nothing tests how far the two crystals would react in time, or whether this interface could be grown. Other faces, endings or oxygen contents can give very different values."], "caution": "Some of these results are doubtful; see the notes after them.", "substrate": {"formula": "Si3N4", "space_group": "P6_3/m", "lattice_lengths_A": [7.597, 7.597, 2.903], "face": "(10-10)", "cells_in_the_ending": 1, "outer_planes_before_relaxing": "Si, N₃ at 0.6 Å, Si at 1.1 Å, Si at 1.5 Å", "on_the_relaxed_bare_face": "each element's outermost atom lies at a depth of 0.0 Å for N and 0.2 Å for Si", "hse06_gap_eV": 5.79, "r2scan_rvv10_gap_without_spin_orbit_coupling_eV": 4.97, "spin_orbit_coupling_included": false, "bare_ionisation_energy_eV": 7.42, "bare_electron_affinity_eV": 1.63}, "film": {"formula": "BeS", "space_group": "F-43m", "lattice_lengths_A": [4.865, 4.865, 4.865], "face": "(110)", "cells_in_the_ending": 1, "outer_planes_before_relaxing": "BeS, BeS at 1.7 Å", "on_the_relaxed_bare_face": "each element's outermost atom lies at a depth of 0.0 Å for S and 0.5 Å for Be", "note": "The lattice lengths are the unstrained crystal's, and the bare levels the strained film's.", "hse06_gap_eV": 4.08, "r2scan_rvv10_gap_without_spin_orbit_coupling_eV": 3.53, "spin_orbit_coupling_included": false, "bare_ionisation_energy_eV": 7.15, "bare_electron_affinity_eV": 3.07}, "fit": "4 cells of BeS(110) on 3 of Si₃N₄(10-10), with [1-11] along [1-213], in 66.2 Å² and 214 atoms; the film is strained by +3.4% and −4.4% in the plane and +0.9% along its normal", "values": {"valence_offset_eV": 0.27, "conduction_offset_eV": -1.44, "work_of_separation_J_per_m2": 1.18, "shortest_distance_across_A": 1.6, "interface_dipole_eV": 0.0, "alignment": "straddling (type I), with the lower conduction edge in BeS and the higher valence edge in BeS"}, "standard_errors": {}, "definitions": {"valence_offset_eV": "The film's valence edge less the substrate's.", "conduction_offset_eV": "The film's conduction edge less the substrate's.", "work_of_separation_J_per_m2": "The energy to part the interface into two relaxed slabs, with the film still strained.", "shortest_distance_across_A": "The shortest distance between an atom of the substrate and one of the film.", "interface_dipole_eV": "How far joining raises the film's levels against the substrate's, from where a common vacuum level puts them."}, "search": ["the learned potential PET-MAD, with D3's dispersion, relaxed 32 placings, and has a work of separation of 1.18 J/m² for this one", "Si₃N₄ ends, before relaxing and in one cell of its face, in Si, N₃ at 0.6 Å, Si at 1.1 Å, Si at 1.5 Å", "BeS ends, before relaxing and in one cell of its face, in BeS, BeS at 1.7 Å"], "other_endings": [], "bonding": "shortest distance across 1.60 Å (Be–N, the film's atom first); contacts within 1.17 times their covalent radii and 0.7 Å of both atoms' shortest: Be–N 3.0 per nm² at 1.60 Å, S–Si 3.0 per nm² at 2.18–2.27 Å", "structure": {"cell_A": [[2.903, 7.597, 0.0], [-8.708, 0.0, 0.0], [0.0, 0.0, 51.2]], "symbols": "Si N N N Si Si N N Si Si N N N Si Si N N N Si Si N N Si Si N N N Si Si N N N Si Si N N Si Si N N N Si Si N N N Si Si N N Si Si N N N Si Si N N N Si Si N N Si Si N N N Si Si N N N Si Si N N Si Si N N N Si Si N N N Si Si N N Si Si N N N Si Si N N N Si Si N N Si Si N N N Si Si N N N Si Si N N Si Si N N N Si Be S Be S Be S Be S Be S Be S Be S Be S Be S Be S Be S Be S Be S Be S Be S Be S Be S Be S Be S Be S Be S Be S Be S Be S Be S Be S Be S Be S Be S Be S Be S Be S Be S Be S Be S Be S Be S Be S Be S Be S Be S Be S Be S Be S", "substrate_atoms": 126, "positions_from_the_learned_potential_A": [[-5.08, 7.37, 6.95], [-3.63, 3.79, 6.78], [-3.63, 6.57, 6.89], [-5.08, 1.39, 7.08], [-3.63, 2.33, 7.48], [-3.63, 5.01, 7.85], [-5.08, 5.27, 8.8], [-3.63, 2.35, 9.24], [-5.08, 2.41, 10.18], [-5.08, 5.4, 10.54], [-3.63, 6.23, 10.98], [-5.08, 1.01, 11.2], [-5.08, 3.8, 11.21], [-3.63, 0.22, 11.69], [-5.08, 3.58, 12.93], [-3.63, 7.6, 13.41], [-3.63, 2.78, 13.43], [-5.08, 5.17, 13.63], [-3.63, 6.0, 14.08], [-3.63, 1.38, 14.45], [-5.08, 1.41, 15.4], [-3.63, 6.19, 15.8], [-5.08, 6.22, 16.75], [-5.08, 1.59, 17.12], [-3.63, 2.43, 17.57], [-5.08, 4.82, 17.77], [-5.08, 0.0, 17.79], [-3.63, 4.01, 18.27], [-5.08, 7.38, 19.51], [-3.64, 3.8, 19.98], [-3.63, 6.58, 20.01], [-5.08, 1.37, 20.2], [-3.63, 2.21, 20.64], [-3.63, 5.18, 21.02], [-5.1, 5.25, 21.97], [-3.63, 2.38, 22.34], [-5.03, 2.53, 23.31], [-5.1, 5.36, 23.7], [-3.61, 6.19, 24.08], [-5.05, 0.99, 24.23], [-5.04, 3.83, 24.37], [-3.63, 0.1, 24.66], [-2.18, 7.37, 6.95], [-0.72, 3.79, 6.78], [-0.73, 6.57, 6.89], [-2.18, 1.39, 7.08], [-0.73, 2.33, 7.48], [-0.73, 5.01, 7.85], [-2.18, 5.27, 8.8], [-0.73, 2.35, 9.24], [-2.18, 2.41, 10.18], [-2.18, 5.4, 10.54], [-0.73, 6.23, 10.98], [-2.18, 1.01, 11.2], [-2.18, 3.8, 11.21], [-0.73, 0.22, 11.69], [-2.18, 3.58, 12.93], [-0.73, 7.6, 13.41], [-0.73, 2.78, 13.43], [-2.18, 5.17, 13.63], [-0.73, 6.0, 14.08], [-0.73, 1.38, 14.45], [-2.18, 1.41, 15.4], [-0.73, 6.19, 15.8], [-2.18, 6.22, 16.75], [-2.18, 1.59, 17.12], [-0.73, 2.43, 17.57], [-2.18, 4.82, 17.77], [-2.18, 0.0, 17.79], [-0.73, 4.01, 18.27], [-2.18, 7.38, 19.51], [-0.71, 3.81, 19.98], [-0.72, 6.58, 20.02], [-2.17, 1.38, 20.18], [-0.73, 2.21, 20.64], [-0.72, 5.18, 21.05], [-2.18, 5.22, 21.95], [-0.73, 2.38, 22.35], [-2.19, 2.45, 23.34], [-2.16, 5.18, 23.71], [-0.74, 6.12, 24.1], [-2.2, 0.92, 24.23], [-2.18, 3.7, 24.38], [-0.73, 0.24, 24.78], [0.72, 7.37, 6.95], [-6.53, 3.79, 6.78], [2.18, 6.57, 6.89], [-7.98, 1.39, 7.08], [-6.53, 2.33, 7.48], [-6.53, 5.01, 7.85], [0.73, 5.27, 8.8], [-6.53, 2.35, 9.24], [0.73, 2.41, 10.18], [0.72, 5.4, 10.54], [2.18, 6.23, 10.98], [-7.98, 1.01, 11.2], [0.73, 3.8, 11.21], [-6.53, 0.22, 11.69], [0.73, 3.58, 12.93], [2.18, 7.6, 13.41], [-6.53, 2.78, 13.43], [0.73, 5.17, 13.63], [2.18, 6.0, 14.08], [-6.53, 1.38, 14.45], [-7.98, 1.41, 15.4], [2.18, 6.19, 15.8], [0.73, 6.22, 16.75], [-7.98, 1.59, 17.12], [-6.53, 2.43, 17.57], [0.73, 4.82, 17.77], [-7.98, 0.0, 17.79], [-6.53, 4.01, 18.27], [0.73, 7.38, 19.51], [-6.53, 3.8, 19.99], [2.17, 6.58, 20.01], [-7.98, 1.37, 20.21], [-6.53, 2.21, 20.64], [-6.54, 5.18, 21.03], [0.75, 5.17, 22.02], [-6.52, 2.39, 22.39], [0.7, 2.5, 23.29], [0.73, 5.28, 23.79], [2.18, 6.18, 24.31], [-7.99, 0.96, 24.17], [0.72, 3.71, 24.47], [-6.51, 0.22, 24.13], [-5.47, 4.87, 43.93], [-0.6, 6.96, 44.42], [0.12, 6.09, 42.65], [2.28, 6.07, 42.59], [-5.68, 5.14, 40.85], [-0.62, 7.01, 40.88], [0.12, 6.09, 39.15], [2.27, 6.07, 39.15], [-5.68, 5.14, 37.41], [-0.63, 7.02, 37.41], [0.12, 6.09, 35.68], [2.27, 6.07, 35.68], [-5.68, 5.14, 33.94], [-0.63, 7.02, 33.94], [0.12, 6.09, 32.21], [2.27, 6.07, 32.21], [-5.7, 5.17, 30.44], [-0.64, 7.03, 30.48], [0.32, 5.86, 29.07], [2.28, 6.0, 28.68], [-4.83, 3.92, 25.94], [-0.77, 7.34, 26.79], [-2.57, 6.77, 43.93], [-0.6, 1.26, 44.42], [0.12, 0.4, 42.65], [-6.43, 0.37, 42.59], [-2.77, 7.04, 40.85], [-0.62, 1.31, 40.88], [0.12, 0.4, 39.15], [-6.44, 0.37, 39.15], [-2.78, 7.04, 37.41], [-0.63, 1.32, 37.41], [0.12, 0.4, 35.68], [-6.44, 0.37, 35.68], [-2.78, 7.04, 33.94], [-0.63, 1.32, 33.94], [0.12, 0.4, 32.21], [-6.44, 0.37, 32.21], [-2.79, 7.0, 30.54], [-0.61, 1.32, 30.44], [-8.6, 0.28, 28.75], [-6.45, 0.34, 28.82], [-2.7, 6.79, 27.41], [-0.6, 1.24, 26.8], [0.34, 2.98, 43.93], [-3.5, 5.06, 44.42], [-2.78, 4.19, 42.65], [-0.63, 4.17, 42.59], [0.13, 3.24, 40.85], [-3.53, 5.11, 40.88], [-2.78, 4.19, 39.15], [-0.63, 4.17, 39.15], [0.12, 3.25, 37.41], [-3.53, 5.12, 37.41], [-2.78, 4.19, 35.68], [-0.63, 4.17, 35.68], [0.12, 3.25, 33.94], [-3.53, 5.12, 33.94], [-2.78, 4.19, 32.21], [-0.63, 4.17, 32.21], [0.11, 3.27, 30.43], [-3.54, 5.11, 30.5], [-2.71, 4.24, 28.77], [-0.61, 4.14, 28.66], [0.78, 3.14, 25.96], [-3.43, 5.04, 27.0], [-2.57, 1.08, 43.93], [-6.4, 3.16, 44.42], [-5.69, 2.29, 42.65], [-3.53, 2.27, 42.59], [-2.77, 1.34, 40.85], [-6.43, 3.21, 40.88], [-5.68, 2.3, 39.15], [-3.53, 2.27, 39.15], [-2.78, 1.35, 37.41], [-6.44, 3.22, 37.41], [-5.68, 2.3, 35.68], [-3.53, 2.27, 35.68], [-2.78, 1.35, 33.94], [-6.44, 3.22, 33.94], [-5.68, 2.3, 32.21], [-3.53, 2.27, 32.21], [-2.74, 1.34, 30.53], [-6.44, 3.22, 30.49], [-5.69, 2.28, 28.79], [-3.5, 2.32, 28.85], [-2.58, 1.31, 27.42], [-6.22, 2.93, 26.96]], "relaxed_positions_A": [[-5.08, 7.37, 6.95], [-3.63, 3.79, 6.78], [-3.63, 6.57, 6.89], [-5.08, 1.39, 7.08], [-3.63, 2.33, 7.48], [-3.63, 5.01, 7.85], [-5.08, 5.27, 8.8], [-3.63, 2.35, 9.24], [-5.08, 2.41, 10.18], [-5.08, 5.4, 10.54], [-3.63, 6.23, 10.98], [-5.08, 1.01, 11.2], [-5.08, 3.8, 11.21], [-3.63, 0.22, 11.69], [-5.08, 3.58, 12.93], [-3.63, 7.6, 13.41], [-3.63, 2.78, 13.43], [-5.08, 5.17, 13.63], [-3.63, 6.0, 14.08], [-3.63, 1.38, 14.45], [-5.08, 1.41, 15.4], [-3.63, 6.19, 15.8], [-5.08, 6.22, 16.75], [-5.08, 1.59, 17.12], [-3.63, 2.43, 17.57], [-5.08, 4.82, 17.77], [-5.08, 0.0, 17.79], [-3.63, 4.01, 18.27], [-5.08, 7.38, 19.51], [-3.64, 3.8, 19.98], [-3.63, 6.58, 20.01], [-5.08, 1.37, 20.2], [-3.63, 2.21, 20.64], [-3.62, 5.18, 21.03], [-5.09, 5.24, 21.97], [-3.63, 2.39, 22.35], [-5.03, 2.53, 23.32], [-5.1, 5.36, 23.7], [-3.61, 6.2, 24.07], [-5.04, 1.0, 24.24], [-5.04, 3.84, 24.37], [-3.63, 0.11, 24.67], [-2.18, 7.37, 6.95], [-0.72, 3.79, 6.78], [-0.73, 6.57, 6.89], [-2.18, 1.39, 7.08], [-0.73, 2.33, 7.48], [-0.73, 5.01, 7.85], [-2.18, 5.27, 8.8], [-0.73, 2.35, 9.24], [-2.18, 2.41, 10.18], [-2.18, 5.4, 10.54], [-0.73, 6.23, 10.98], [-2.18, 1.01, 11.2], [-2.18, 3.8, 11.21], [-0.73, 0.22, 11.69], [-2.18, 3.58, 12.93], [-0.73, 7.6, 13.41], [-0.73, 2.78, 13.43], [-2.18, 5.17, 13.63], [-0.73, 6.0, 14.08], [-0.73, 1.38, 14.45], [-2.18, 1.41, 15.4], [-0.73, 6.19, 15.8], [-2.18, 6.22, 16.75], [-2.18, 1.59, 17.12], [-0.73, 2.43, 17.57], [-2.18, 4.82, 17.77], [-2.18, 0.0, 17.79], [-0.73, 4.01, 18.27], [-2.18, 7.38, 19.51], [-0.71, 3.81, 19.99], [-0.72, 6.58, 20.02], [-2.18, 1.38, 20.18], [-0.73, 2.21, 20.64], [-0.72, 5.18, 21.05], [-2.18, 5.22, 21.96], [-0.73, 2.38, 22.35], [-2.18, 2.46, 23.34], [-2.16, 5.19, 23.72], [-0.74, 6.13, 24.1], [-2.2, 0.92, 24.24], [-2.18, 3.71, 24.39], [-0.73, 0.24, 24.79], [0.72, 7.37, 6.95], [-6.53, 3.79, 6.78], [2.18, 6.57, 6.89], [-7.98, 1.39, 7.08], [-6.53, 2.33, 7.48], [-6.53, 5.01, 7.85], [0.73, 5.27, 8.8], [-6.53, 2.35, 9.24], [0.73, 2.41, 10.18], [0.72, 5.4, 10.54], [2.18, 6.23, 10.98], [-7.98, 1.01, 11.2], [0.73, 3.8, 11.21], [-6.53, 0.22, 11.69], [0.73, 3.58, 12.93], [2.18, 7.6, 13.41], [-6.53, 2.78, 13.43], [0.73, 5.17, 13.63], [2.18, 6.0, 14.08], [-6.53, 1.38, 14.45], [-7.98, 1.41, 15.4], [2.18, 6.19, 15.8], [0.73, 6.22, 16.75], [-7.98, 1.59, 17.12], [-6.53, 2.43, 17.57], [0.73, 4.82, 17.77], [-7.98, 0.0, 17.79], [-6.53, 4.01, 18.27], [0.73, 7.38, 19.51], [-6.53, 3.8, 19.99], [2.17, 6.58, 20.01], [-7.98, 1.37, 20.2], [-6.53, 2.2, 20.65], [-6.54, 5.18, 21.03], [0.75, 5.17, 22.03], [-6.52, 2.36, 22.39], [0.69, 2.51, 23.29], [0.73, 5.29, 23.79], [2.18, 6.19, 24.31], [-7.99, 0.97, 24.19], [0.73, 3.72, 24.47], [-6.51, 0.24, 24.1], [-5.47, 4.87, 43.97], [-0.59, 6.96, 44.46], [0.12, 6.09, 42.69], [2.28, 6.07, 42.63], [-5.67, 5.14, 40.89], [-0.62, 7.01, 40.92], [0.13, 6.09, 39.19], [2.28, 6.07, 39.19], [-5.68, 5.14, 37.45], [-0.63, 7.01, 37.45], [0.13, 6.09, 35.72], [2.28, 6.07, 35.72], [-5.68, 5.14, 33.98], [-0.63, 7.01, 33.98], [0.13, 6.09, 32.25], [2.28, 6.07, 32.25], [-5.7, 5.16, 30.47], [-0.63, 7.02, 30.51], [0.31, 5.86, 29.1], [2.27, 6.0, 28.71], [-4.83, 3.92, 25.95], [-0.77, 7.35, 26.81], [-2.56, 6.77, 43.97], [-0.59, 1.26, 44.46], [0.12, 0.39, 42.69], [-6.43, 0.37, 42.63], [-2.77, 7.04, 40.89], [-0.62, 1.31, 40.92], [0.13, 0.39, 39.19], [-6.43, 0.37, 39.19], [-2.78, 7.04, 37.45], [-0.63, 1.32, 37.45], [0.13, 0.39, 35.72], [-6.43, 0.37, 35.72], [-2.78, 7.04, 33.98], [-0.63, 1.32, 33.98], [0.13, 0.39, 32.25], [-6.43, 0.37, 32.25], [-2.79, 7.0, 30.57], [-0.61, 1.32, 30.48], [-8.6, 0.27, 28.79], [-6.46, 0.34, 28.85], [-2.7, 6.81, 27.42], [-0.61, 1.24, 26.83], [0.34, 2.97, 43.97], [-3.49, 5.06, 44.46], [-2.78, 4.19, 42.69], [-0.62, 4.17, 42.63], [0.13, 3.24, 40.89], [-3.52, 5.11, 40.92], [-2.78, 4.19, 39.19], [-0.63, 4.17, 39.19], [0.13, 3.24, 37.45], [-3.53, 5.12, 37.45], [-2.78, 4.19, 35.72], [-0.63, 4.17, 35.72], [0.13, 3.24, 33.98], [-3.53, 5.12, 33.98], [-2.78, 4.19, 32.25], [-0.63, 4.17, 32.25], [0.1, 3.27, 30.45], [-3.54, 5.11, 30.54], [-2.72, 4.24, 28.8], [-0.61, 4.14, 28.69], [0.79, 3.14, 25.96], [-3.43, 5.05, 27.02], [-2.56, 1.07, 43.97], [-6.4, 3.16, 44.46], [-5.68, 2.29, 42.69], [-3.53, 2.27, 42.63], [-2.77, 1.34, 40.89], [-6.42, 3.21, 40.92], [-5.68, 2.29, 39.19], [-3.53, 2.27, 39.19], [-2.78, 1.34, 37.45], [-6.43, 3.22, 37.45], [-5.68, 2.29, 35.72], [-3.53, 2.27, 35.72], [-2.78, 1.34, 33.98], [-6.43, 3.22, 33.98], [-5.68, 2.29, 32.25], [-3.53, 2.27, 32.25], [-2.73, 1.34, 30.56], [-6.44, 3.22, 30.52], [-5.7, 2.28, 28.81], [-3.5, 2.32, 28.88], [-2.58, 1.31, 27.43], [-6.22, 2.93, 26.96]], "largest_force_eV_per_A": 0.057}, "notes_on_the_results": {"warnings": ["Alone, the slab of Si₃N₄ has states deep in its gap, as a face that isn't fully reconstructed does. Its bare levels, the dipole and the work may therefore be far from a real surface's, and so may the line-up where the crystals hardly bond.", "The joined cell has rearranged, moving an atom of Be in BeS by 1.8 Å, and another search could end elsewhere."]}, "run_times": ["structure search with the learned potential PET-MAD and D3 (214 atoms): 476 s on 16 vCPUs (AMD EPYC).", "r²SCAN+rVV10 potentials and edges of a bulk crystal in our DFT code, 2 runs (2 to 14 atoms): 4 to 7 s each on 16 vCPUs (AMD EPYC).", "HSE06 band edges of a bulk crystal in our DFT code, 2 runs (2 to 14 atoms): 6 to 12 s each on 16 vCPUs (AMD EPYC).", "r²SCAN+rVV10 relaxation of a slab in our DFT code, 3 runs (88 to 214 atoms): 31 to 121 s each on 16 vCPUs (AMD EPYC).", "r²SCAN+rVV10 single point of a slab in our DFT code, 3 runs (88 to 214 atoms): 35 to 255 s each on 16 vCPUs (AMD EPYC)."]}